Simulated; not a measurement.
{"material": "Fd-3m MgAl₂O₄(110) on F-43m GaAs(110)", "family": "junctions of semiconductors and insulators", "design": {"substrate": "GaAs", "film": "MgAl2O4", "fit": 1}, "method": "One abrupt interface between two stoichiometric slabs in vacuum, at 0 K, with the film strained to the substrate. Indices are on the axes of each space group's standard setting. Each crystal was relaxed beforehand in r²SCAN+rVV10 in VASP. The learned potential PET-MAD ranked its faces and endings, and with D3 chose the arrangement, and but for magnetic metals and some other magnets set the film's thinning and inner displacements and each slab's far face, which DFT holds as they are. r²SCAN+rVV10 in our DFT code (PAW, 480 eV, dipole correction) relaxed up to 6 Å on each side of the interface, and the same atoms of each slab alone, for up to three pairs of endings. The values are those of the pair with the highest work of separation less the cost of its two cuts, which is the potential's less what the bare slabs gain in DFT. Band edges are those of the unstrained bulk crystals in HSE06, plus any spin–orbit shift from r²SCAN in VASP, lined up by the atoms' potentials in each slab's middle, and followed to the interface along any field there.", "check_against_measurements": {"summary": "The valence offsets were compared with published measurements on 103 pairs, whatever face was measured, and the conduction offsets on 40, many of them derived from measured gaps. They were 0.91 and 0.93 eV off (root mean square). Half of the valence offsets were within 0.38 eV, but 19 missed by over 1 eV, and the worst by 3.9 eV. Sorted afterwards, those with a face that is said to be made neutral by a partly filled plane, or with a warning of a field, did no better than predicting no change, and those with a gap of over 6 eV were about 1.2 eV off. The work and the dipole are unchecked. About a fifth of the library was added after this comparison: most of its magnets, ordered alloys and semimetals, every crystal of over 24 atoms, and those with Pr, Nd or a noble gas.", "properties": {"valence offset": {"bar": "missed, with a mean error in a change of 0.92 eV, against a bar of 0.35 and 1.76 for predicting no change", "least_change_taken_as_resolved": "0.95 eV"}, "conduction offset": {"bar": "missed, with a mean error in a change of 0.70 eV, against a bar of 0.35 and 1.42 for predicting no change", "least_change_taken_as_resolved": "0.95 eV"}}}, "known_limit": "Our DFT code often warns that a k-mesh, which is shifted off Γ, lacks the crystal's symmetry. For 107 bulk crystals with that warning, the HSE06 gaps were within 0.1 eV of VASP's. Its effect on the slabs is untested.", "warnings": ["Nothing tests how far the two crystals would react in time, or whether this interface could be grown. Other faces, endings or oxygen contents can give very different values."], "caution": "Some of these results are doubtful; see the notes after them.", "substrate": {"formula": "GaAs", "space_group": "F-43m", "lattice_lengths_A": [5.65, 5.65, 5.65], "face": "(110)", "cells_in_the_ending": 1, "outer_planes_before_relaxing": "GaAs, GaAs at 2.0 Å", "on_the_relaxed_bare_face": "each element's outermost atom lies at a depth of 0.0 Å for As and 0.7 Å for Ga", "hse06_gap_eV": 1.31, "r2scan_rvv10_gap_without_spin_orbit_coupling_eV": 1.02, "spin_orbit_coupling_included": true, "bare_ionisation_energy_eV": 5.17, "bare_electron_affinity_eV": 3.86}, "film": {"formula": "MgAl2O4", "space_group": "Fd-3m", "lattice_lengths_A": [8.062, 8.062, 8.062], "face": "(110)", "cells_in_the_ending": 1, "outer_planes_before_relaxing": "AlO, O at 0.3 Å, Mg₂Al₂O₄ at 1.6 Å, Al₂O₂ at 2.9 Å (the cut goes through a plane of Al₂O₂, and leaves it partly filled, with AlO)", "on_the_relaxed_bare_face": "each element's outermost atom lies at a depth of 0.0 Å for O, 0.3 Å for Al and 1.2 Å for Mg", "note": "The lattice lengths are the unstrained crystal's, and the bare levels the strained film's.", "hse06_gap_eV": 7.27, "r2scan_rvv10_gap_without_spin_orbit_coupling_eV": 6.22, "spin_orbit_coupling_included": false, "bare_ionisation_energy_eV": 8.01, "bare_electron_affinity_eV": 0.74}, "fit": "1 cell of MgAl₂O₄(110) on 2 of GaAs(110), with [1-10] along [001], in 45.1 Å² and 146 atoms; the film is strained by −0.9% and −0.9% in the plane and +0.6% along its normal", "values": {"valence_offset_eV": -4.05, "conduction_offset_eV": 1.91, "work_of_separation_J_per_m2": 1.12, "shortest_distance_across_A": 1.94, "interface_dipole_eV": -1.21, "alignment": "straddling (type I), with the lower conduction edge in GaAs and the higher valence edge in GaAs"}, "standard_errors": {}, "definitions": {"valence_offset_eV": "The film's valence edge less the substrate's.", "conduction_offset_eV": "The film's conduction edge less the substrate's.", "work_of_separation_J_per_m2": "The energy to part the interface into two relaxed slabs, with the film still strained.", "shortest_distance_across_A": "The shortest distance between an atom of the substrate and one of the film.", "interface_dipole_eV": "How far joining raises the film's levels against the substrate's, from where a common vacuum level puts them."}, "search": ["the learned potential PET-MAD, with D3's dispersion, relaxed 32 placings, and has a work of separation of 1.07 J/m² for this one", "GaAs ends, before relaxing and in one cell of its face, in GaAs, GaAs at 2.0 Å", "MgAl₂O₄ ends, before relaxing and in one cell of its face, in AlO, O at 0.3 Å, Mg₂Al₂O₄ at 1.6 Å, Al₂O₂ at 2.9 Å (the cut goes through a plane of Al₂O₂, and leaves it partly filled, with AlO)"], "other_endings": [], "bonding": "shortest distance across 1.94 Å (O–Ga, the film's atom first); contacts within 1.17 times their covalent radii and 0.7 Å of both atoms' shortest: O–Ga 4.4 per nm² at 1.94–2.10 Å, Al–As 2.2 per nm² at 2.79 Å, Mg–As 2.2 per nm² at 2.94 Å", "structure": {"cell_A": [[0.0, 5.65, 0.0], [-7.99, 0.0, 0.0], [0.0, 0.0, 57.6]], "symbols": "Ga As Ga As Ga As Ga As Ga As Ga As Ga As Ga As Ga As Ga As Ga As Ga As Ga As Ga As Ga As Ga As Ga As Ga As Ga As Ga As Ga As Ga As Ga As Ga As O Al O Mg Mg Al Al O O O O O O Al Al O O Mg Mg Al Al O O O O O O Al Al O O Mg Mg Al Al O O O O O O Al Al O O Mg Mg Al Al O O O O O O Al Al O O Mg Mg Al Al O O O O O O Al Al O O Mg Mg Al Al O O O O O O Al Al O O Mg Mg Al Al O O O O O Al O", "substrate_atoms": 48, "positions_from_the_learned_potential_A": [[-2.0, 2.42, 7.58], [-4.0, 1.23, 6.91], [-4.0, 0.01, 9.06], [-2.0, 4.25, 9.16], [-2.0, 2.81, 11.16], [-4.0, 1.39, 11.13], [-3.99, 0.0, 13.14], [-2.0, 4.24, 13.14], [-2.0, 2.82, 15.14], [-3.99, 1.41, 15.14], [-3.99, 0.0, 17.14], [-2.0, 4.24, 17.14], [-2.0, 2.82, 19.13], [-3.99, 1.41, 19.13], [-3.99, 0.0, 21.13], [-2.0, 4.24, 21.13], [-2.0, 2.82, 23.13], [-3.99, 1.41, 23.13], [-4.0, 0.01, 25.14], [-2.01, 4.23, 25.13], [-2.0, 2.81, 27.14], [-4.02, 1.41, 27.15], [-4.12, 5.4, 28.97], [-1.96, 4.09, 29.22], [-6.0, 2.42, 7.58], [-0.01, 1.23, 6.91], [-0.0, 0.01, 9.06], [-6.0, 4.25, 9.16], [-5.99, 2.81, 11.16], [-0.0, 1.39, 11.13], [-7.99, 0.0, 13.14], [-5.99, 4.24, 13.14], [-5.99, 2.82, 15.14], [0.0, 1.41, 15.14], [0.0, 0.0, 17.14], [-5.99, 4.24, 17.14], [-5.99, 2.82, 19.13], [-7.99, 1.41, 19.13], [-7.99, 0.0, 21.13], [-5.99, 4.24, 21.13], [-5.99, 2.82, 23.13], [0.0, 1.41, 23.13], [-7.99, 5.64, 25.11], [-5.99, 4.23, 25.11], [-5.99, 2.88, 27.15], [-7.98, 1.44, 27.06], [-7.89, 5.5, 28.9], [-6.04, 3.98, 29.3], [-0.43, 1.56, 50.69], [-1.98, 0.87, 50.35], [-3.78, 0.8, 50.47], [-7.02, 0.81, 49.48], [-0.83, 3.32, 49.43], [-4.06, 5.09, 49.2], [-4.08, 2.03, 49.05], [-2.23, 2.07, 49.01], [-5.82, 2.24, 49.15], [-2.01, 4.99, 49.42], [-5.85, 4.92, 49.27], [-3.82, 0.65, 47.85], [-4.05, 3.61, 48.11], [-6.01, 3.6, 47.96], [-1.95, 0.74, 47.7], [-0.09, 0.73, 47.72], [-7.88, 3.55, 47.73], [-2.99, 3.55, 46.45], [-5.02, 0.72, 46.35], [-7.92, 2.14, 46.42], [-7.94, 4.96, 46.43], [-6.07, 4.8, 46.42], [-1.85, 5.1, 46.39], [-6.05, 2.32, 46.4], [-1.86, 2.0, 46.34], [-7.84, 3.55, 45.14], [-0.06, 0.72, 45.14], [-1.95, 0.72, 44.98], [-5.95, 3.55, 44.98], [-4.06, 3.55, 44.82], [-3.85, 0.72, 44.82], [-6.96, 0.72, 43.54], [-0.94, 3.55, 43.55], [-3.95, 4.96, 43.54], [-3.95, 2.14, 43.54], [-2.05, 1.98, 43.54], [-5.85, 2.29, 43.54], [-2.06, 5.11, 43.54], [-5.85, 4.81, 43.54], [-3.85, 0.72, 42.27], [-4.05, 3.55, 42.27], [-5.95, 3.55, 42.11], [-1.95, 0.72, 42.11], [-0.06, 0.72, 41.95], [-7.84, 3.55, 41.95], [-2.96, 3.55, 40.68], [-4.94, 0.72, 40.68], [-7.95, 2.14, 40.68], [-7.95, 4.96, 40.68], [-6.05, 4.81, 40.68], [-1.85, 5.11, 40.68], [-6.05, 2.29, 40.68], [-1.85, 1.98, 40.68], [-7.84, 3.55, 39.4], [-0.06, 0.72, 39.4], [-1.95, 0.72, 39.24], [-5.95, 3.55, 39.24], [-4.06, 3.55, 39.09], [-3.85, 0.72, 39.09], [-6.96, 0.72, 37.81], [-0.94, 3.55, 37.81], [-3.95, 4.96, 37.81], [-3.95, 2.14, 37.81], [-2.05, 1.98, 37.81], [-5.85, 2.29, 37.81], [-2.06, 5.11, 37.81], [-5.85, 4.81, 37.81], [-3.85, 0.72, 36.53], [-4.05, 3.55, 36.53], [-5.95, 3.55, 36.38], [-1.95, 0.72, 36.38], [-0.06, 0.72, 36.22], [-7.84, 3.55, 36.22], [-2.96, 3.55, 34.95], [-5.01, 0.72, 35.01], [-7.93, 2.14, 34.94], [-7.93, 4.95, 34.94], [-6.06, 4.79, 34.95], [-1.84, 5.1, 34.98], [-6.06, 2.31, 34.94], [-1.84, 1.99, 34.96], [-7.88, 3.54, 33.6], [-0.06, 0.73, 33.65], [-1.92, 0.72, 33.61], [-6.0, 3.55, 33.43], [-3.98, 3.53, 33.28], [-3.8, 0.73, 33.5], [-6.94, 0.74, 31.98], [-0.96, 3.51, 31.94], [-4.03, 5.05, 32.29], [-4.03, 2.03, 32.25], [-2.14, 1.99, 32.11], [-5.77, 2.22, 32.18], [-2.1, 5.07, 32.2], [-5.78, 4.91, 32.23], [-3.81, 0.67, 30.83], [-1.95, 0.64, 30.88], [-0.25, 0.85, 30.52]], "relaxed_positions_A": [[-2.0, 2.42, 7.58], [-4.0, 1.23, 6.91], [-4.0, 0.01, 9.06], [-2.0, 4.25, 9.16], [-2.0, 2.81, 11.16], [-4.0, 1.39, 11.13], [-3.99, 0.0, 13.14], [-2.0, 4.24, 13.14], [-2.0, 2.82, 15.14], [-3.99, 1.41, 15.14], [-3.99, 0.0, 17.14], [-2.0, 4.24, 17.14], [-2.0, 2.82, 19.13], [-3.99, 1.41, 19.13], [-3.99, 0.0, 21.13], [-2.0, 4.24, 21.13], [-2.0, 2.82, 23.13], [-3.99, 1.41, 23.13], [-4.0, 0.0, 25.13], [-2.01, 4.23, 25.14], [-2.01, 2.8, 27.13], [-4.02, 1.4, 27.16], [-4.14, 5.41, 28.98], [-1.99, 4.08, 29.23], [-6.0, 2.42, 7.58], [-0.01, 1.23, 6.91], [-0.0, 0.01, 9.06], [-6.0, 4.25, 9.16], [-5.99, 2.81, 11.16], [-0.0, 1.39, 11.13], [-7.99, 0.0, 13.14], [-5.99, 4.24, 13.14], [-5.99, 2.82, 15.14], [0.0, 1.41, 15.14], [0.0, 0.0, 17.14], [-5.99, 4.24, 17.14], [-5.99, 2.82, 19.13], [-7.99, 1.41, 19.13], [-7.99, 0.0, 21.13], [-5.99, 4.24, 21.13], [-5.99, 2.82, 23.13], [0.0, 1.41, 23.13], [-7.99, 5.63, 25.1], [-5.99, 4.23, 25.12], [-6.0, 2.87, 27.16], [-7.98, 1.42, 27.07], [-7.91, 5.49, 28.9], [-6.06, 3.98, 29.32], [-0.42, 1.57, 50.71], [-1.96, 0.89, 50.37], [-3.76, 0.82, 50.49], [-7.0, 0.82, 49.5], [-0.82, 3.33, 49.44], [-4.05, 5.1, 49.22], [-4.07, 2.04, 49.07], [-2.22, 2.08, 49.02], [-5.8, 2.25, 49.17], [-2.0, 5.0, 49.44], [-5.83, 4.93, 49.29], [-3.8, 0.66, 47.87], [-4.04, 3.62, 48.13], [-6.0, 3.62, 47.98], [-1.93, 0.75, 47.71], [-0.08, 0.75, 47.73], [-7.87, 3.56, 47.75], [-2.98, 3.57, 46.47], [-5.01, 0.73, 46.37], [-7.91, 2.16, 46.43], [-7.93, 4.97, 46.45], [-6.06, 4.81, 46.44], [-1.83, 5.11, 46.41], [-6.04, 2.33, 46.42], [-1.84, 2.01, 46.36], [-7.83, 3.56, 45.15], [-0.05, 0.74, 45.15], [-1.94, 0.74, 45.0], [-5.94, 3.56, 45.0], [-4.04, 3.56, 44.84], [-3.83, 0.74, 44.84], [-6.95, 0.73, 43.56], [-0.93, 3.56, 43.56], [-3.94, 4.97, 43.56], [-3.94, 2.15, 43.56], [-2.04, 2.0, 43.56], [-5.84, 2.3, 43.56], [-2.04, 5.13, 43.56], [-5.83, 4.82, 43.56], [-3.83, 0.74, 42.29], [-4.04, 3.56, 42.29], [-5.94, 3.56, 42.13], [-1.94, 0.74, 42.13], [-0.05, 0.74, 41.97], [-7.83, 3.56, 41.97], [-2.95, 3.56, 40.69], [-4.92, 0.74, 40.69], [-7.93, 2.15, 40.69], [-7.93, 4.97, 40.69], [-6.04, 4.82, 40.69], [-1.84, 5.12, 40.69], [-6.04, 2.3, 40.69], [-1.84, 2.0, 40.69], [-7.83, 3.56, 39.42], [-0.05, 0.74, 39.42], [-1.94, 0.74, 39.26], [-5.94, 3.56, 39.26], [-4.04, 3.56, 39.1], [-3.83, 0.74, 39.1], [-6.95, 0.73, 37.83], [-0.93, 3.56, 37.83], [-3.94, 4.97, 37.83], [-3.94, 2.15, 37.83], [-2.04, 2.0, 37.83], [-5.84, 2.3, 37.83], [-2.04, 5.13, 37.83], [-5.83, 4.82, 37.83], [-3.83, 0.74, 36.55], [-4.04, 3.56, 36.55], [-5.94, 3.56, 36.39], [-1.94, 0.74, 36.39], [-0.05, 0.74, 36.23], [-7.83, 3.56, 36.23], [-2.95, 3.56, 34.96], [-5.0, 0.74, 35.01], [-7.92, 2.15, 34.95], [-7.92, 4.97, 34.95], [-6.05, 4.8, 34.97], [-1.83, 5.12, 34.99], [-6.05, 2.32, 34.96], [-1.83, 2.01, 34.98], [-7.87, 3.56, 33.61], [-0.05, 0.74, 33.66], [-1.91, 0.74, 33.62], [-5.99, 3.56, 33.43], [-3.98, 3.55, 33.29], [-3.79, 0.74, 33.5], [-6.93, 0.76, 31.98], [-0.94, 3.52, 31.93], [-4.02, 5.06, 32.29], [-4.02, 2.05, 32.24], [-2.12, 2.0, 32.13], [-5.77, 2.23, 32.2], [-2.08, 5.09, 32.21], [-5.77, 4.93, 32.24], [-3.8, 0.69, 30.83], [-1.95, 0.67, 30.89], [-0.26, 0.87, 30.52]], "largest_force_eV_per_A": 0.065}, "notes_on_the_results": {"warnings": ["MgAl₂O₄'s bare levels, and so the dipole, are those of its partly filled plane, and may be far from a real surface's. So may the line-up, where the crystals hardly bond."]}, "run_times": ["structure search with the learned potential PET-MAD and D3 (146 atoms): 376 s on 16 vCPUs (AMD EPYC).", "r²SCAN+rVV10 potentials and edges of a bulk crystal in our DFT code, 2 runs (2 to 14 atoms): 4 to 9 s each on 16 vCPUs (AMD EPYC, Intel Xeon).", "HSE06 band edges of a bulk crystal in our DFT code, 2 runs (2 to 14 atoms): 11 s each on 16 vCPUs (Intel Xeon).", "r²SCAN+rVV10 relaxation of a slab in our DFT code, 3 runs (48 to 146 atoms): 25 to 276 s each on 16 vCPUs (AMD EPYC).", "r²SCAN+rVV10 single point of a slab in our DFT code, 3 runs (48 to 146 atoms): 35 to 170 s each on 16 vCPUs (AMD EPYC)."]}